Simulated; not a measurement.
{"property": "segregation of a dopant, solute or vacancy to a planar fault", "host": "AlN", "host_structure": "zinc-blende", "fault": "intrinsic stacking fault on (1 1 1)", "guest": "Mg on a site of Al, at a charge of −1", "series": ["Guests on sites of Al at the intrinsic stacking fault on (1 1 1) in zinc-blende AlN"], "definition": "A segregation energy is that of the cell with the guest at a site, less that with it at the reference, 12.9 Å from the fault's middle. A negative one means that the fault binds the guest. The cell has a uniform background of opposite charge, and no free carriers. The record is for this charge alone, which needn't be the stable one. The fault is polar: in r²SCAN an electron's potential energy steps by +0.516 eV across it, as the height rises towards the cation face. So a negative guest lies 0.516 eV higher anywhere above the fault, until free carriers screen the step. Its energies are shifted to count from the crystal on the other side, with the repeated cell's own field taken out. Every method takes r²SCAN's step, so they agree more than they otherwise would. ", "method": "r²SCAN in VASP 6.6.1, with plane waves and PAW, in a fixed periodic cell of 264 sites, in which the faults lie 28 Å apart and the guest 10.7 Å from its images. The learned potential PET-MAD, which knows no charge, relaxed 24 starts, with the guest or its neighbours pushed off each site. r²SCAN relaxed every atom, from each ideal site, shaken and without symmetry. It took the PAW files N, Al and Mg, and our own optimiser moved the atoms. Any Bader charges are critic2's, on VASP's grid, and any moments are within the PAW spheres. The plane waves had a cutoff of 500 eV, with Gaussian smearing of 0.01 eV, and energies are taken to zero width. The k-mesh was 2×2×1, shifted off Γ. Each final structure was run with and without spin, unless it had closed shells and a gap of over 0.4 eV, and the lower state kept. HSE06 and PBEsol repeated the main sites as single points on r²SCAN's structures, at 500 and 500 eV. The structures were scaled by 1.002 for PBEsol, which brings the pure host to that functional's own volume. HSE06 began from r²SCAN's spin, at the one k-point (¼, ¼, ¼) and with a coarser grid for the orbitals, and its energies add r²SCAN's change from those to its own mesh and grid. There is no spin–orbit coupling, and no vibration or temperature. Neighbours are listed out to 2.31 Å, or to 1.22 times the nearest one's distance if that is more. The clean fault's and the perfect crystal's values are from smaller cells, with their own meshes and cutoffs. VASP's warning BRMIX is harmless where it comes from starting a charged cell with neutral atoms' densities.", "known_errors": "No segregation energy has been checked against a measurement. Wider or longer cells moved ten guests' energies by 0.003 eV (3%) on average, and at most by 0.019. A search with about three times the starts, and harder shakes, changed one of 32 cases drawn at random by over 0.01 eV: an interstitial H, by 0.08. None of those guests had a lone pair. Any checks and tests that are quoted were made in another program, our DFT code, on like cells. On 33 cases in semiconductors, the two programs' segregation energies differed on average by 0.005 eV (2%) in r²SCAN and 0.004 (2%) in HSE06, and at most by 0.04 of 1.5 eV.", "segregation_energy_on_the_site_nearest_the_fault's_middle_eV": {"r2SCAN": 0.255, "HSE06": 0.257, "PBEsol": 0.258}, "agreement": "The methods agree on the sign. They span 0.003, or 1% of their mean size.", "lowest_site_near_the_fault": {"height_ang": -4.71, "segregation_energy_eV": {"r2SCAN": -0.022, "HSE06": -0.022, "PBEsol": -0.013}}, "sites": [{"height_ang": 0.31, "segregation_energy_eV": {"r2SCAN": 0.255, "HSE06": 0.257, "PBEsol": 0.258}, "r2SCAN": {"without_the_guest": {"stacking": "hexagonal", "neighbours_ang": "4 N at 1.887"}, "neighbours_ang": "3 N at 2.017, 1 N at 2.026", "move_off_the_site_ang": 0.01, "bader_charge_e": 1.6, "gap_on_a_mesh_that_misses_the_band_edges_eV": 3.59}}, {"height_ang": -2.19, "segregation_energy_eV": {"r2SCAN": 0.053, "HSE06": 0.055, "PBEsol": 0.059}, "r2SCAN": {"without_the_guest": {"stacking": "hexagonal", "neighbours_ang": "1 N at 1.884, 3 N at 1.890"}, "neighbours_ang": "3 N at 2.020, 1 N at 2.026", "move_off_the_site_ang": 0.01, "bader_charge_e": 1.6, "gap_on_a_mesh_that_misses_the_band_edges_eV": 3.79}}, {"height_ang": 2.81, "segregation_energy_eV": {"r2SCAN": 0.438}, "r2SCAN": {"without_the_guest": {"stacking": "cubic", "neighbours_ang": "3 N at 1.887, 1 N at 1.895"}, "neighbours_ang": "3 N at 2.019, 1 N at 2.037", "move_off_the_site_ang": 0.0, "bader_charge_e": 1.6, "gap_on_a_mesh_that_misses_the_band_edges_eV": 3.47}}, {"height_ang": -4.71, "segregation_energy_eV": {"r2SCAN": -0.022, "HSE06": -0.022, "PBEsol": -0.013}, "r2SCAN": {"without_the_guest": {"stacking": "cubic", "neighbours_ang": "4 N at 1.891"}, "neighbours_ang": "3 N at 2.023, 1 N at 2.039", "move_off_the_site_ang": 0.01, "bader_charge_e": 1.6, "gap_on_a_mesh_that_misses_the_band_edges_eV": 3.83}}, {"height_ang": -12.28, "segregation_energy_eV": {"r2SCAN": 0.001}, "r2SCAN": {"without_the_guest": {"stacking": "cubic", "neighbours_ang": "4 N at 1.891"}, "neighbours_ang": "3 N at 2.021, 1 N at 2.032", "move_off_the_site_ang": 0.0, "bader_charge_e": 1.6, "gap_on_a_mesh_that_misses_the_band_edges_eV": 3.83}}, {"height_ang": 12.9, "role": "the reference", "stands_at_eV": 0.516, "r2SCAN": {"without_the_guest": {"stacking": "cubic", "neighbours_ang": "4 N at 1.891"}, "neighbours_ang": "3 N at 2.022, 1 N at 2.032", "move_off_the_site_ang": 0.01, "bader_charge_e": 1.6, "gap_on_a_mesh_that_misses_the_band_edges_eV": 3.69}}], "clean_fault_r2SCAN": {"energy_mJ_per_m2": -166, "expansion_along_the_normal_ang": -0.045, "volume_for_each_site_ang3": 10.4}, "perfect_crystal_r2SCAN": {"space_group": "F-43m (216)", "unstrained_cell_to_which_the_indices_refer": {"a_ang": 4.368, "b_ang": 4.368, "c_ang": 4.368, "alpha": 90.0, "beta": 90.0, "gamma": 90.0}, "bulk_modulus_at_fixed_shape_and_sites_GPa": 212, "unstrained_gap_on_its_own_denser_mesh_eV": 3.94}, "structures_r2SCAN": {"about": "The atoms are those nearest the guest, in Å from it, with z along the fault's normal.", "cell_ang": [[9.265, -5.349, 0.0], [0.0, 10.698, 0.0], [0.0, 0.0, 27.693]], "at_a_height_of_0.31_ang": ["Mg 0.000 0.000 0.000", "N -1.655 -0.955 -0.646", "N 0.000 1.911 -0.646", "N 1.655 -0.955 -0.646", "N 0.000 0.000 2.026", "Al -1.557 -0.899 -2.478", "Al 0.000 1.798 -2.478", "Al 1.557 -0.899 -2.478", "Al -1.535 -0.886 2.522", "Al 1.536 -0.886 2.523", "Al 0.000 1.774 2.522", "Al 1.534 2.686 0.008", "Al 3.093 -0.014 0.008", "Al -1.559 -2.671 0.008", "Al 1.559 -2.671 0.008", "Al -3.093 -0.014 0.008", "Al -1.534 2.686 0.008", "N 0.000 0.000 -3.110"], "at_the_reference": ["Mg 0.000 0.000 0.000", "N 1.651 0.952 -0.674", "N 0.000 -1.906 -0.674", "N -1.651 0.953 -0.674", "N -0.001 0.001 2.032", "Al 1.536 -0.887 2.530", "Al -1.538 -0.887 2.530", "Al -0.001 1.776 2.530", "Al 1.558 2.671 -0.013", "Al -1.534 -2.685 -0.013", "Al -1.558 2.671 -0.013", "Al 1.559 0.897 -2.517", "Al 3.093 0.013 -0.012", "Al 1.535 -2.685 -0.012", "Al -3.093 0.013 -0.013", "Al -1.557 0.897 -2.517", "Al 0.001 -1.801 -2.517"]}, "run_times": ["r²SCAN relaxation of the perfect crystal, in VASP (2 atoms): 113 s on 16 vCPUs (Intel Xeon).", "r²SCAN relaxation of a fault, with single points of it and of the perfect crystal, in VASP, 2 runs (22 to 40 atoms): 637 to 1,898 s each on 32 vCPUs (AMD EPYC, Intel Xeon).", "a search of a guest's sites and forms on the learned potential PET-MAD (264 atoms): 184 s on 16 vCPUs (Intel Xeon).", "r²SCAN runs of the wide cell without a guest, in VASP, 2 runs (264 atoms): 992 to 8,122 s each on 32 vCPUs (AMD EPYC).", "r²SCAN relaxation and single point of a guest at one site, in VASP, 6 runs (264 atoms): 3,383 to 8,533 s each on 32 vCPUs (AMD EPYC, Intel Xeon).", "HSE06 single points on r²SCAN's structures, in VASP, 4 runs (264 atoms): 3,050 to 4,175 s each on 32 vCPUs (AMD EPYC).", "PBEsol search for the perfect crystal's volume, in VASP (2 atoms): 26 s on 16 vCPUs (AMD EPYC).", "PBEsol single points on r²SCAN's structures, in VASP, 4 runs (264 atoms): 485 to 641 s each on 32 vCPUs (AMD EPYC)."]}